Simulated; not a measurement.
{"formula": "CaAu4As", "space_group": "F-43m", "property": "Bader charges", "method": {"name": "r²SCAN, with Bader's analysis of the density", "program": "our DFT code", "known_error": "In our tests on over 100 crystals, our DFT code's and VASP's mean charges of an element differed by 0.01 e in the median, and by about 0.3 e at most, in perchlorates, where our DFT code's match a calculation with all the electrons."}, "notes": ["A Bader charge is not an oxidation state: in a salt it's usually smaller, and in an alloy it also counts how the atoms share the space.", "Our own script averages the atoms' charges, and gives any maximum of the density on a bond between two like atoms of a non-metal or metalloid to those atoms.", "Electrons between the atoms, as in an electride, count as an atom's unless the density has a maximum there.", "The values leave out spin–orbit coupling."], "structure": {"cell": {"a": 7.849}, "sites": [["Ca", "4a", 0, 0, 0], ["Au", "16e", 0.6252, 0.6252, 0.6252], ["As", "4c", 0.25, 0.25, 0.25]], "relaxed_in": "r²SCAN", "starting_structure": "a guess, made by putting other elements into another crystal's structure, and relaxing or resizing it with learned potentials"}, "values": {"mean_charges_e": {"Ca": 1.5, "Au": -0.3, "As": -0.32}, "mean_basin_volumes_Å3": {"Ca": 13.4, "Au": 20.8, "As": 24.4}}, "ground_state": {"method": "r²SCAN", "program": "our DFT code", "energy_above_hull_meV_per_atom": 166, "magnetic_order": "none"}, "run_times": {"this_property": ["Our DFT code, r²SCAN single point with Bader charges (6 atoms, 9×9×9 k-mesh): 19 s on 4 vCPUs (Intel Xeon)."]}}